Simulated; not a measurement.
{"subject": "Segregation of Mo to the (11-24)[1-100] symmetric tilt boundary of Ru (hcp)", "series": ["Guests at the (11-24)[1-100] symmetric tilt boundary of Ru (hcp), in which the guest changes", "Mo at the grain boundaries of Ru (hcp), in which the boundary changes", "Mo at the (11-24)[1-100] symmetric tilt boundary of hcp metals, in which the host changes"], "method": "Plane-wave PAW r²SCAN, at a cutoff of 450 eV, with no spin–orbit coupling, zero-point energy or entropy. The periodic cell has 120 sites and one guest for every 0.65 nm² of the boundary, 8.3 Å from its images. Its size is fixed, and its second boundary, whose atoms are held, is 12.9 Å away. The learned potential PET-MAD proposed forms at the boundary from 20 starts. r²SCAN relaxed 6 of those forms, mostly the likeliest to be lowest. The perfect crystal, in a cell of 96 sites, was searched likewise. The starts had the guest both on sites and in holes, and an atom that it replaces goes to the perfect crystal. A guest beside a vacancy wasn't tried, and a large one may lie lower there. Relaxations ran to 0.015 eV/Å, looser than the program's default, on 6 k-points with a Gaussian smearing of 0.25 eV. Each energy is a single point on 34 k-points, at a smearing of 0.15 eV, with a search for lower electronic states, extrapolated to no smearing. In those the program solves a few k-points and interpolates to the rest, which isn't its default, and the search's trials take a coarser mesh. The other cells' meshes are about as dense. The other methods are such single points on r²SCAN's lowest structures, scaled to their own volume of Ru: PBEsol (360 eV, lengths × 0.9954) and RPBE (360 eV, lengths × 1.0116). Neighbours are an element's atoms up to 1.25 times as far as its nearest. A segregation energy is a form's energy less that of the guest's lowest form in the perfect crystal, so a negative one means that the boundary binds it. Whether the guest would dissolve or precipitate isn't tested.", "known_errors": "In our tests on 14 cases in metals, twice the area moved the lowest segregation energy by 0.04 eV on average (6% of the mean size, and at most 0.20 eV), and the change in the work of separation by 0.05 eV on average (5% of the mean size, and at most 0.39 eV). Harder searches on other potentials found a form over 0.05 eV lower, in the bulk or at the boundary, in none of 40 random cases, and on the faces in 1 of 40.", "lab_check": "This sort missed its lab check, of segregation energies in metals. Differences between guests' enthalpies in one metal were off by 0.43 eV, or 139% of their measured size. The median of three of our higher-energy boundaries stood for a polycrystal. Ours is the lowest site's energy at 0 K, while a measurement is made hot, and averages over many sites.", "clean_boundary": {"method": "r²SCAN", "crystal": "hcp", "disorientation_deg": 76.47, "energy_J_m2": 1.985, "excess_volume_A": 0.33, "work_of_separation_J_m2": 5.03, "roomiest_hole_radius_A": 2.19, "roomiest_hole_radius_in_the_bulk_A": 1.89, "repeat_in_coincidence_cells": 1, "found_by": "A search of 1,062 trials on interatomic potentials, ranked by the learned PET-MAD, varied the grains' slide, the boundary's number of atoms and its repeat, at the crystal's composition. r²SCAN relaxed the lowest candidates, and this is the lowest of those that ended soundly, or the simplest that ties with it."}, "in_the_perfect_crystal": [{"form": "in place of Ru", "r²SCAN": {"site_without_the_guest": {"neighbours": "12 Ru at a mean 2.67 Å", "Voronoi_volume_A3": 13.5}, "guest_to_neighbours_A": {"Ru": [2.65, 2.65, 2.65, 2.65, 2.65, 2.65, 2.72, 2.72, 2.72, 2.72, 2.72, 2.72]}, "guest_Voronoi_volume_A3": 13.7, "largest_move_of_the_host_A": 0.02, "guest_Bader_charge_e": 0.85, "guest_Hirshfeld_moment_muB": 0.0}, "PBEsol": {"guest_Hirshfeld_moment_muB": 0.0}, "RPBE": {"guest_Hirshfeld_moment_muB": 0.0}}], "at_the_boundary": [{"form": "in place of Ru, 1.8 Å from the plane", "such_places_per_nm2": 12.4, "r²SCAN": {"site_without_the_guest": {"neighbours": "11 Ru at a mean 2.68 Å", "Voronoi_volume_A3": 14.6}, "guest_to_neighbours_A": {"Ru": [2.61, 2.64, 2.64, 2.64, 2.68, 2.68, 2.73, 2.78, 2.79, 2.82, 2.88]}, "guest_Voronoi_volume_A3": 15.0, "largest_move_of_the_host_A": 0.05, "guest_Bader_charge_e": 0.85, "guest_Hirshfeld_moment_muB": 0.0, "segregation_energy_eV": -0.16}, "PBEsol": {"guest_Hirshfeld_moment_muB": 0.0}, "RPBE": {"guest_Hirshfeld_moment_muB": 0.0}}, {"form": "in place of Ru, on the plane (the roomiest site)", "such_places_per_nm2": 6.2, "r²SCAN": {"site_without_the_guest": {"neighbours": "12 Ru at a mean 2.77 Å", "Voronoi_volume_A3": 15.5}, "guest_to_neighbours_A": {"Ru": [2.69, 2.69, 2.75, 2.75, 2.76, 2.76, 2.8, 2.81, 2.81, 2.81, 2.83, 2.83]}, "guest_Voronoi_volume_A3": 15.6, "largest_move_of_the_host_A": 0.02, "guest_Bader_charge_e": 0.8, "guest_Hirshfeld_moment_muB": 0.0, "segregation_energy_eV": -0.1}}, {"form": "in place of Ru, 1.2 Å from the plane", "such_places_per_nm2": 12.4, "r²SCAN": {"site_without_the_guest": {"neighbours": "10 Ru at a mean 2.63 Å", "Voronoi_volume_A3": 14.0}, "guest_to_neighbours_A": {"Ru": [2.34, 2.53, 2.54, 2.61, 2.61, 2.64, 2.7, 2.76, 2.82, 2.86]}, "guest_Voronoi_volume_A3": 14.2, "largest_move_of_the_host_A": 0.04, "guest_Bader_charge_e": 0.82, "guest_Hirshfeld_moment_muB": 0.0, "segregation_energy_eV": -0.1}}, {"form": "in place of Ru, 3.6 Å from the plane (the tightest site)", "such_places_per_nm2": 12.4, "r²SCAN": {"site_without_the_guest": {"neighbours": "12 Ru at a mean 2.67 Å", "Voronoi_volume_A3": 13.4}, "guest_to_neighbours_A": {"Ru": [2.55, 2.59, 2.62, 2.64, 2.67, 2.68, 2.68, 2.7, 2.71, 2.75, 2.8, 2.8]}, "guest_Voronoi_volume_A3": 13.6, "largest_move_of_the_host_A": 0.03, "guest_Bader_charge_e": 0.85, "guest_Hirshfeld_moment_muB": 0.0, "segregation_energy_eV": -0.06}}, {"form": "in place of Ru, 2.6 Å from the plane", "such_places_per_nm2": 12.4, "r²SCAN": {"site_without_the_guest": {"neighbours": "12 Ru at a mean 2.68 Å", "Voronoi_volume_A3": 13.6}, "guest_to_neighbours_A": {"Ru": [2.52, 2.58, 2.59, 2.69, 2.7, 2.71, 2.72, 2.73, 2.75, 2.76, 2.76, 2.8]}, "guest_Voronoi_volume_A3": 13.8, "largest_move_of_the_host_A": 0.05, "guest_Bader_charge_e": 0.83, "guest_Hirshfeld_moment_muB": 0.0, "segregation_energy_eV": -0.03}}, {"form": "on a site of Ru, whose atom it has pushed into a hole, 1.8 Å from the plane", "such_places_per_nm2": 12.4, "r²SCAN": {"site_without_the_guest": {"neighbours": "11 Ru at a mean 2.68 Å", "Voronoi_volume_A3": 14.6}, "guest_off_that_site_A": 0.32, "guest_to_neighbours_A": {"Ru": [2.34, 2.53, 2.54, 2.56, 2.59, 2.64, 2.66, 2.79, 2.86]}, "guest_Voronoi_volume_A3": 13.5, "largest_move_of_the_host_but_for_the_pushed_atom_A": 0.32, "guest_Bader_charge_e": 0.86, "guest_Hirshfeld_moment_muB": 0.0, "segregation_energy_eV": 1.32}}], "lowest_form": {"segregation_energy_eV": {"r²SCAN": -0.16, "PBEsol": -0.17, "RPBE": -0.13}, "agreement": "The methods agree on the sign. In r²SCAN, PBEsol and RPBE the boundary binds the guest. They span 0.04 eV, or 24% of the largest."}, "cohesion": {"method": "The cell is parted at the weakest cut that was found for the clean boundary (others may be as weak) by 13 Å of vacuum, with a dipole correction, and relaxed. The change in the work of separation is the guest's energy on the faces less that in its lowest form at the boundary (Rice and Wang's measure), so a positive one strengthens it and a negative one embrittles it. This is ideal brittle parting, with no plasticity, and it matters only as far as the guest gathers there. r²SCAN relaxed 3 of the potential's forms on the faces. Some places that would also draw an added Ru atom out of the perfect crystal aren't counted for an added guest.", "lab_check": "This sort passed its lab check, of the sign of a guest's effect on cohesion in metals. Most of those measurements are loose, and the size of the change is unchecked.", "doubts": ["Some of these results are doubtful; see the notes after them."], "with_the_guest_in_its_lowest_form_on_or_just_under_either_face": {"form": "in place of Ru, 1.4 Å beneath the outermost plane of a face", "r²SCAN": {"site_without_the_guest": {"neighbours": "11 Ru at a mean 2.66 Å", "Voronoi_volume_A3": 14.6}, "guest_to_neighbours_A": {"Ru": [2.49, 2.51, 2.59, 2.69, 2.7, 2.7, 2.71, 2.72, 2.73, 2.75, 2.75]}, "guest_Voronoi_volume_A3": 14.6, "largest_move_of_the_host_A": 0.09, "guest_Bader_charge_e": 0.86, "guest_Hirshfeld_moment_muB": 0.03, "change_in_work_function_eV": -0.01, "segregation_energy_eV": -0.22}, "PBEsol": {"guest_Hirshfeld_moment_muB": 0.0}, "RPBE": {"guest_Hirshfeld_moment_muB": 0.0}, "change_in_work_of_separation_eV_per_guest": {"r²SCAN": -0.07, "PBEsol": -0.08, "RPBE": -0.1}, "at_this_coverage": {"r²SCAN": {"J_m2": -0.02, "percent_of_the_clean_work": -0.3}}, "agreement": "The methods agree on the sign. In r²SCAN, PBEsol and RPBE it lowers the work of separation of the boundary. They span 0.03 eV, or 30% of the largest."}, "with_the_guest_left_where_that_cut_finds_it": "the same form", "notes_on_the_results": {"doubts": ["In r²SCAN, on the faces, the cell without the guest is magnetic, which may be an artefact."]}}, "structure": {"about": "The lowest form at the boundary, relaxed in r²SCAN, in Å, from the guest outwards. The boundary is normal to z.", "cell": [[4.684, -6.886, 0.0], [4.684, 6.886, 0.0], [0.0, 0.0, 25.767]], "atoms": "Mo 0.00 0.00 0.00; Ru 0.79 -2.44 0.46; Ru 2.37 1.07 0.46; Ru -2.37 1.07 0.47; Ru -0.03 2.08 1.64; Ru 0.75 2.37 -1.00; Ru -1.58 -1.42 1.63; Ru -2.31 -1.08 -0.99; Ru -1.53 1.30 -1.93; Ru 2.37 -1.08 -1.00; Ru 0.77 0.24 -2.70; Ru -0.05 -2.14 -1.92; Ru -0.04 0.03 3.39; Ru -1.55 -3.41 -0.15; Ru 0.76 -2.39 2.79; Ru 2.31 1.05 2.79; Ru 3.11 -1.40 1.62; Ru -1.54 3.46 -0.16; Ru -2.36 1.04 2.79; Ru 3.15 1.31 -1.94; Ru -1.57 -0.81 -3.56; Ru 0.00 2.62 -3.55; Ru 0.77 4.50 0.46; Ru 4.66 0.03 -0.15; Ru 0.74 -4.53 -1.01; Ru -3.91 0.24 -2.71; Ru 3.11 -0.82 -3.56; Ru 2.34 -3.19 -2.72; Ru -2.34 -3.20 -2.72; Ru 0.77 -1.88 -4.38; Ru 0.73 2.37 4.25; Ru -2.33 -1.08 4.25; Ru 2.35 -1.07 4.25; Ru -1.57 -3.42 3.41; Ru -0.02 -4.85 1.64; Ru -1.57 3.48 3.41; Ru -0.04 4.75 -1.94; Ru 2.33 1.56 -4.39; Ru -2.35 1.56 -4.38; Ru -0.02 0.51 -5.25; Ru 0.76 4.50 2.79; Ru 0.00 -4.26 -3.57; Ru -1.54 1.31 5.19; Ru -0.06 -2.13 5.19; Ru 4.64 0.03 3.41; Ru 0.76 0.25 5.96; Ru 3.14 1.31 5.19; Ru -1.57 -2.93 -5.25; Ru 0.73 -4.52 4.24; Ru 2.34 -0.56 -6.07; Ru -2.34 -0.56 -6.07; Ru 0.78 5.00 -4.39; Ru -1.56 3.95 -5.25; Ru 0.76 2.88 -6.07; Ru -0.06 4.75 5.19; Ru -1.59 -0.81 6.82; Ru -0.01 -1.62 -6.92; Ru -3.92 0.24 5.96; Ru 2.32 -3.20 5.97; Ru -2.36 -3.20 5.97; Ru -0.01 2.63 6.82; Ru 0.77 -4.00 -6.07; Ru -1.57 1.82 -6.92; Ru 3.09 -0.81 6.82; Ru 0.81 0.76 -7.70; Ru 3.11 1.83 -6.92; Ru 0.77 -1.88 7.64; Ru -0.01 -4.25 6.82; Ru 2.32 1.56 7.64; Ru -2.36 1.56 7.64; Ru -0.01 -6.38 -5.25; Ru 2.29 -2.68 -7.70; Ru -2.39 -2.68 -7.70; Ru -0.02 0.51 8.50; Ru -3.88 0.76 -7.70; Ru -0.01 5.26 -6.92; Ru -1.60 -0.30 -8.64; Ru -1.57 -2.93 8.50; Ru 0.77 5.00 7.64; Ru 3.08 -0.29 -8.64; Ru 0.02 3.15 -8.64; Ru 0.02 -3.74 -8.64; Ru -1.57 3.96 8.50; Ru 0.78 -1.40 -9.48; Ru 2.33 -0.56 9.32; Ru -2.35 -0.56 9.32; Ru 0.76 2.88 9.32; Ru 2.31 2.04 -9.48; Ru -2.38 2.04 -9.48; Ru -0.02 1.02 -10.09; Ru 0.76 -4.00 9.32; Ru -0.02 -1.62 10.17; Ru -1.58 1.83 10.17; Ru -1.57 -2.42 -10.09; Ru -0.02 -6.37 8.50; Ru 3.10 1.83 10.17; Ru 0.78 5.48 -9.48; Ru 0.80 0.76 10.95; Ru -1.57 4.47 -10.09; Ru -0.02 5.27 10.18; Ru 2.32 0.03 -11.26; Ru -2.36 0.03 -11.26; Ru 2.29 -2.68 10.95; Ru -2.40 -2.68 10.95; Ru -3.88 0.76 10.95; Ru -0.02 -5.86 -10.09; Ru 0.77 -3.41 -11.26; Ru 0.77 3.47 -11.26; Ru -1.61 -0.30 11.89; Ru 3.08 -0.30 11.89; Ru 0.01 3.15 11.89; Ru -0.02 1.02 -12.42; Ru 0.01 -3.74 11.89; Ru -1.57 -2.42 -12.42; Ru 0.78 -1.40 12.73; Ru 2.31 2.04 12.73; Ru -2.38 2.04 12.73; Ru -1.57 4.47 -12.42; Ru -0.02 -5.86 -12.42; Ru 0.78 5.48 12.73"}, "run_times": ["relaxations with the learned potential PET-MAD, which propose the guest's sites, 3 runs (96 to 120 atoms): 106 to 155 s each on 16 vCPUs (AMD EPYC, Intel Xeon).", "r²SCAN relaxation, 12 runs (96 to 121 atoms): 79 to 1,082 s each on 8 vCPUs (AMD EPYC, Intel Xeon).", "r²SCAN single point, with a search for lower electronic states, in the DFT code, 2 runs (96 atoms): 659 to 853 s each on 8 vCPUs (AMD EPYC).", "PBEsol stresses of the perfect crystal, for its lattice, in the DFT code (2 atoms): 13 s on 16 vCPUs (AMD EPYC).", "PBEsol single point, with a search for lower electronic states, in the DFT code, 2 runs (96 atoms): 295 to 467 s each on 8 vCPUs (AMD EPYC).", "RPBE stresses of the perfect crystal, for its lattice, in the DFT code (2 atoms): 13 s on 16 vCPUs (AMD EPYC).", "RPBE single point, with a search for lower electronic states, in the DFT code, 2 runs (96 atoms): 255 to 448 s each on 8 vCPUs (AMD EPYC).", "r²SCAN single point, with a search for lower electronic states, in the DFT code, 2 runs (120 atoms): 40 to 103 s each on one H200.", "r²SCAN single point, with a search for lower electronic states, in the DFT code, 6 runs (120 to 121 atoms): 1,241 to 1,514 s each on 16 vCPUs (AMD EPYC 9755).", "PBEsol single point, with a search for lower electronic states, in the DFT code, 3 runs (120 atoms): 270 to 802 s each on 16 vCPUs (AMD EPYC, Intel Xeon).", "RPBE single point, with a search for lower electronic states, in the DFT code, 3 runs (120 atoms): 306 to 4,170 s each on 16 vCPUs (AMD EPYC, Intel Xeon).", "r²SCAN relaxation, 5 runs (120 atoms): 627 to 1,495 s each on 16 vCPUs (AMD EPYC, Intel Xeon).", "r²SCAN single point, with a search for lower electronic states, in the DFT code, 2 runs (120 atoms): 1,870 to 2,814 s each on 32 vCPUs (AMD EPYC 9755, Intel Xeon).", "PBEsol single point, with a search for lower electronic states, in the DFT code (120 atoms): 29 s on one H200.", "RPBE single point, with a search for lower electronic states, in the DFT code (120 atoms): 47 s on one H200."]}